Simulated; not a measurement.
{"formula": "CaPtF5", "space_group": "C2/c", "property": "a calculation that gave no result", "of": {"calculation": "magnetocrystalline anisotropy", "settings": {"functional": "r2SCAN", "self-consistent": false}}, "method": {"name": "magnetocrystalline anisotropy, for the crystal as relaxed in r²SCAN", "program": "dft"}, "notes": ["The remaining notes are on the crystal's structure and ground state.", "With spin–orbit coupling a gap in r²SCAN is usually too narrow, so it needn't be nearer the real one than the gap without.", "The magnetic orders were compared without spin–orbit coupling, which is strong on Pt, and can change which is lowest.", "r²SCAN can choose the wrong magnetic order, or give one to a crystal that really has none."], "caution": "The crystal's structure or ground state is in some doubt; see the notes after the results.", "structure": {"cell": {"a": 9.304, "b": 6.436, "c": 8.348, "beta": 116.82}, "sites": [["Ca", "4e", 0, 0.4642, 0.25], ["Pt", "4a", 0, 0, 0], ["F", "4e", 0, 0.1101, 0.25], ["F", "8f", 0.0039, 0.3063, 0.971], ["F", "8f", 0.2362, 0.0074, 0.62]], "relaxed_in": "r²SCAN", "starting_structure": "a guess, made by putting other elements into another crystal's structure, and relaxing or resizing it with learned potentials"}, "ground_state": {"method": "r²SCAN", "program": "dft", "energy_above_hull_meV_per_atom": 106, "magnetic_order": "antiferromagnetic"}, "notes_on_the_results": {"notes": ["The anisotropy is not settled, since second variation couldn't be solved, and self-consistent runs alone aren't made for an order of so low a symmetry. The finest k-mesh has 48 points, with a smearing of 0.05 eV.", "The remaining notes are on the crystal's structure and ground state.", "Without a U, the gap in r²SCAN of a compound with moments on an open d shell can be several times too narrow."]}, "run_times": {"this_calculation": ["r²SCAN single point with force-theorem magnetic anisotropy, stopped by an error (14 atoms, 48 k-points, spin-polarised): 31 s on 16 vCPUs (AMD EPYC).", "r²SCAN single point (14 atoms, 48 k-points, spin-polarised): 52 s on 4 vCPUs (Intel Xeon).", "pymatgen, Ewald sums of magnetic dipoles: 1 s on 4 vCPUs (AMD EPYC).", "Together these used 12 vCPU-minutes."]}}